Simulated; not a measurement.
{"material": "P4₂/mnm GeO₂(100) on Pa-3 ZnSe₂(100)", "family": "junctions of semiconductors and insulators", "design": {"substrate": "ZnSe2", "film": "GeO2", "fit": 1}, "method": "One abrupt interface between two stoichiometric slabs in vacuum, at 0 K, with the film strained to the substrate. Indices are on the axes of each space group's standard setting. Each crystal was relaxed beforehand in r²SCAN+rVV10 in VASP. The learned potential PET-MAD ranked its faces and endings, and with D3 chose the arrangement, and but for magnetic metals and some other magnets set the film's thinning and inner displacements and each slab's far face, which DFT holds as they are. r²SCAN+rVV10 in our DFT code (PAW, 480 eV, dipole correction) relaxed up to 6 Å on each side of the interface, and the same atoms of each slab alone, for up to three pairs of endings. The values are those of the pair with the highest work of separation less the cost of its two cuts, which is the potential's less what the bare slabs gain in DFT. Band edges are those of the unstrained bulk crystals in HSE06, plus any spin–orbit shift from r²SCAN in VASP, lined up by the atoms' potentials in each slab's middle, and followed to the interface along any field there.", "check_against_measurements": {"summary": "The valence offsets were compared with published measurements on 103 pairs, whatever face was measured, and the conduction offsets on 40, many of them derived from measured gaps. They were 0.91 and 0.93 eV off (root mean square). Half of the valence offsets were within 0.38 eV, but 19 missed by over 1 eV, and the worst by 3.9 eV. Sorted afterwards, those with a face that is said to be made neutral by a partly filled plane, or with a warning of a field, did no better than predicting no change, and those with a gap of over 6 eV were about 1.2 eV off. The work and the dipole are unchecked. About a fifth of the library was added after this comparison: most of its magnets, ordered alloys and semimetals, every crystal of over 24 atoms, and those with Pr, Nd or a noble gas.", "properties": {"valence offset": {"bar": "missed, with a mean error in a change of 0.92 eV, against a bar of 0.35 and 1.76 for predicting no change", "least_change_taken_as_resolved": "0.95 eV"}, "conduction offset": {"bar": "missed, with a mean error in a change of 0.70 eV, against a bar of 0.35 and 1.42 for predicting no change", "least_change_taken_as_resolved": "0.95 eV"}}}, "warnings": ["Nothing tests how far the two crystals would react in time, or whether this interface could be grown. Other faces, endings or oxygen contents can give very different values."], "substrate": {"formula": "ZnSe2", "space_group": "Pa-3", "lattice_lengths_A": [6.28, 6.28, 6.28], "face": "(100)", "cells_in_the_ending": 1, "outer_planes_before_relaxing": "Se₂, Zn₂ at 0.7 Å, Se₂ at 1.4 Å", "on_the_relaxed_bare_face": "each element's outermost atom lies at a depth of 0.0 Å for Se and 1.0 Å for Zn", "hse06_gap_eV": 1.65, "r2scan_rvv10_gap_without_spin_orbit_coupling_eV": 1.12, "spin_orbit_coupling_included": true, "bare_ionisation_energy_eV": 5.35, "bare_electron_affinity_eV": 3.7}, "film": {"formula": "GeO2", "space_group": "P4_2/mnm", "lattice_lengths_A": [4.4, 4.4, 2.875], "face": "(100)", "cells_in_the_ending": 1, "outer_planes_before_relaxing": "O, Ge at 0.9 Å, O at 1.7 Å, O at 2.2 Å", "on_the_relaxed_bare_face": "each element's outermost atom lies at a depth of 0.0 Å for O and 1.0 Å for Ge", "note": "The lattice lengths are the unstrained crystal's, and the bare levels the strained film's.", "hse06_gap_eV": 3.75, "r2scan_rvv10_gap_without_spin_orbit_coupling_eV": 2.51, "spin_orbit_coupling_included": true, "bare_ionisation_energy_eV": 9.56, "bare_electron_affinity_eV": 5.81}, "fit": "6 cells of GeO₂(100) on 2 of ZnSe₂(100), with [010] along [011], in 78.9 Å² and 240 atoms; the film is strained by +3.0% and +0.9% in the plane and −1.8% along its normal", "values": {"valence_offset_eV": -3.11, "conduction_offset_eV": -1.02, "work_of_separation_J_per_m2": 0.6, "shortest_distance_across_A": 2.04, "interface_dipole_eV": 1.09, "alignment": "staggered (type II), with the lower conduction edge in GeO₂ and the higher valence edge in ZnSe₂"}, "standard_errors": {}, "definitions": {"valence_offset_eV": "The film's valence edge less the substrate's.", "conduction_offset_eV": "The film's conduction edge less the substrate's.", "work_of_separation_J_per_m2": "The energy to part the interface into two relaxed slabs, with the film still strained.", "shortest_distance_across_A": "The shortest distance between an atom of the substrate and one of the film.", "interface_dipole_eV": "How far joining raises the film's levels against the substrate's, from where a common vacuum level puts them."}, "search": ["the learned potential PET-MAD, with D3's dispersion, relaxed 32 placings, and has a work of separation of 0.58 J/m² for this one", "ZnSe₂ ends, before relaxing and in one cell of its face, in Se₂, Zn₂ at 0.7 Å, Se₂ at 1.4 Å", "GeO₂ ends, before relaxing and in one cell of its face, in O, Ge at 0.9 Å, O at 1.7 Å, O at 2.2 Å"], "other_endings": [], "bonding": "shortest distance across 2.04 Å (O–Zn, the film's atom first); contacts within 1.17 times their covalent radii and 0.7 Å of both atoms' shortest: O–Zn 3.8 per nm² at 2.04–2.19 Å, Ge–Se 3.8 per nm² at 2.51–2.71 Å", "structure": {"cell_A": [[6.28, 6.28, 0.0], [-6.28, 6.28, 0.0], [0.0, 0.0, 56.0]], "symbols": "Se Se Zn Zn Se Se Se Se Zn Zn Se Se Se Se Zn Zn Se Se Se Se Zn Zn Se Se Se Se Zn Zn Se Se Se Se Zn Zn Se Se Se Se Zn Zn Se Se Se Se Zn Zn Se Se Se Se Zn Zn Se Se Se Se Zn Zn Se Se Se Se Zn Zn Se Se Se Se Zn Zn Se Se Se Se Zn Zn Se Se Se Se Zn Zn Se Se Se Se Zn Zn Se Se Se Se Zn Zn Se Se O Ge O O Ge O O Ge O O Ge O O Ge O O Ge O O Ge O O Ge O O Ge O O Ge O O Ge O O Ge O O Ge O O Ge O O Ge O O Ge O O Ge O O Ge O O Ge O O Ge O O Ge O O Ge O O Ge O O Ge O O Ge O O Ge O O Ge O O Ge O O Ge O O Ge O O Ge O O Ge O O Ge O O Ge O O Ge O O Ge O O Ge O O Ge O O Ge O O Ge O O Ge O O Ge O O Ge O O Ge O O Ge O O Ge O O Ge O O Ge O", "substrate_atoms": 96, "positions_from_the_learned_potential_A": [[3.84, 3.96, 7.11], [-0.7, 7.1, 7.12], [-0.21, 3.19, 8.08], [-2.92, 6.32, 8.08], [2.44, 2.52, 8.4], [0.7, 5.67, 8.41], [3.85, 5.58, 10.39], [-0.7, 8.72, 10.39], [-6.21, 6.25, 10.91], [3.08, 3.11, 10.91], [-3.83, 6.97, 11.7], [0.69, 3.83, 11.7], [3.82, 3.82, 13.45], [-0.68, 6.96, 13.45], [0.0, 3.14, 14.13], [-3.14, 6.28, 14.13], [2.46, 2.46, 14.82], [0.68, 5.6, 14.82], [3.82, 5.6, 16.59], [-0.68, 8.74, 16.59], [0.0, 0.0, 17.27], [3.14, 3.14, 17.27], [-3.82, 6.96, 17.96], [0.68, 3.82, 17.96], [3.82, 3.82, 19.73], [-0.68, 6.96, 19.73], [0.0, 3.14, 20.41], [-3.14, 6.28, 20.41], [2.46, 2.46, 21.1], [0.68, 5.6, 21.1], [3.82, 5.6, 22.87], [-0.68, 8.74, 22.87], [0.0, 0.0, 23.55], [3.14, 3.14, 23.55], [-3.82, 6.96, 24.24], [0.68, 3.82, 24.24], [3.81, 3.83, 26.0], [-0.65, 6.97, 25.98], [0.0, 3.13, 26.67], [-3.12, 6.28, 26.65], [-3.83, 8.71, 27.32], [0.68, 5.6, 27.36], [3.78, 5.76, 29.37], [-0.93, 8.77, 29.05], [6.23, 6.3, 29.9], [3.09, 3.31, 29.91], [-3.69, 6.83, 30.43], [0.71, 3.81, 30.44], [-2.44, 3.96, 7.11], [-0.7, 0.82, 7.12], [-0.21, 9.47, 8.08], [3.36, 6.32, 8.08], [2.44, 8.8, 8.4], [-5.58, 5.67, 8.41], [-2.43, 5.58, 10.39], [-0.7, 2.44, 10.39], [0.07, 6.25, 10.91], [3.08, 9.39, 10.91], [2.45, 6.97, 11.7], [0.69, 10.11, 11.7], [-2.46, 3.82, 13.45], [5.6, 6.96, 13.45], [0.0, 9.42, 14.13], [3.14, 6.28, 14.13], [2.46, 8.74, 14.82], [0.68, 11.88, 14.82], [-2.46, 5.6, 16.59], [-0.68, 2.46, 16.59], [0.0, 6.28, 17.27], [-3.14, 3.14, 17.27], [2.46, 6.96, 17.96], [0.68, 10.1, 17.96], [-2.46, 3.82, 19.73], [5.6, 6.96, 19.73], [0.0, 9.42, 20.41], [3.14, 6.28, 20.41], [2.46, 8.74, 21.1], [0.68, 11.88, 21.1], [-2.46, 5.6, 22.87], [-0.68, 2.46, 22.87], [0.0, 6.28, 23.55], [-3.14, 3.14, 23.55], [2.46, 6.96, 24.24], [0.68, 10.1, 24.24], [-2.47, 3.83, 25.95], [5.57, 6.91, 26.02], [0.01, 9.44, 26.7], [3.15, 6.28, 26.82], [2.46, 8.78, 27.37], [0.68, 11.86, 27.39], [-2.32, 5.53, 29.08], [-0.59, 2.41, 29.02], [-0.07, 6.37, 29.86], [-2.81, 3.22, 29.9], [2.26, 7.41, 30.34], [0.39, 9.85, 30.63], [4.43, 5.79, 48.89], [-0.44, 11.38, 47.93], [5.55, 6.91, 47.14], [-1.32, 10.51, 46.58], [3.28, 4.64, 45.76], [-5.69, 6.14, 44.9], [4.25, 5.61, 44.46], [-0.38, 11.44, 43.6], [5.44, 6.81, 42.74], [-1.36, 10.47, 42.3], [3.28, 4.64, 41.44], [-5.69, 6.13, 40.58], [4.25, 5.61, 40.14], [-0.38, 11.44, 39.28], [5.44, 6.81, 38.42], [-1.36, 10.47, 37.98], [3.28, 4.64, 37.12], [-5.67, 6.13, 36.24], [4.25, 5.59, 35.82], [-0.36, 11.46, 34.94], [5.46, 6.87, 34.21], [-1.27, 10.58, 33.56], [3.27, 4.57, 32.96], [-5.9, 6.36, 31.87], [1.29, 2.65, 48.89], [-3.58, 8.24, 47.93], [2.41, 3.77, 47.14], [-4.46, 7.37, 46.58], [0.14, 1.5, 45.76], [-2.55, 9.28, 44.9], [1.11, 2.47, 44.46], [-3.52, 8.3, 43.6], [2.3, 3.67, 42.74], [-4.5, 7.33, 42.3], [0.14, 1.5, 41.44], [-2.55, 9.27, 40.58], [1.11, 2.47, 40.14], [-3.52, 8.3, 39.28], [2.3, 3.67, 38.42], [-4.5, 7.33, 37.98], [0.14, 1.5, 37.12], [-2.53, 9.27, 36.24], [1.1, 2.45, 35.8], [-3.51, 8.29, 34.95], [2.33, 3.67, 34.19], [-4.46, 7.43, 33.51], [-0.0, 1.5, 32.89], [-2.51, 9.46, 31.84], [0.25, 9.98, 48.89], [1.65, 9.29, 47.93], [1.36, 11.1, 47.14], [0.77, 8.41, 46.58], [-0.91, 8.83, 45.76], [-3.6, 4.04, 44.9], [0.07, 9.8, 44.46], [1.71, 9.35, 43.6], [1.26, 11.0, 42.74], [0.73, 8.38, 42.3], [-0.91, 8.83, 41.44], [-3.6, 4.04, 40.58], [0.07, 9.8, 40.14], [1.71, 9.35, 39.28], [1.26, 11.0, 38.42], [0.73, 8.38, 37.98], [-0.91, 8.83, 37.12], [-3.61, 4.06, 36.23], [0.07, 9.81, 35.75], [1.7, 9.36, 34.94], [1.3, 11.03, 33.98], [0.84, 8.41, 33.52], [-0.88, 8.78, 32.61], [-3.31, 4.06, 31.78], [-2.89, 6.84, 48.89], [-1.49, 6.15, 47.93], [-1.78, 7.96, 47.14], [-2.37, 5.27, 46.58], [-4.05, 5.69, 45.76], [-0.46, 7.18, 44.9], [-3.07, 6.66, 44.46], [-1.43, 6.21, 43.6], [-1.88, 7.86, 42.74], [-2.41, 5.24, 42.3], [-4.05, 5.69, 41.44], [-0.46, 7.18, 40.58], [-3.07, 6.66, 40.14], [-1.43, 6.21, 39.28], [-1.88, 7.86, 38.42], [-2.41, 5.24, 37.98], [-4.05, 5.69, 37.12], [-0.46, 7.2, 36.24], [-3.07, 6.66, 35.74], [-1.4, 6.25, 34.92], [-1.84, 7.9, 34.01], [-2.3, 5.32, 33.54], [-4.04, 5.71, 32.66], [-0.35, 7.07, 31.83], [2.34, 7.89, 48.89], [3.74, 7.19, 47.93], [3.46, 9.0, 47.14], [2.87, 6.32, 46.58], [1.19, 6.73, 45.76], [-1.5, 1.95, 44.9], [2.16, 7.71, 44.46], [3.8, 7.26, 43.6], [3.35, 8.9, 42.74], [2.83, 6.29, 42.3], [1.19, 6.73, 41.44], [-1.51, 1.95, 40.58], [2.16, 7.7, 40.14], [3.8, 7.26, 39.28], [3.35, 8.9, 38.42], [2.83, 6.29, 37.98], [1.19, 6.73, 37.12], [-1.51, 1.96, 36.27], [2.13, 7.7, 35.8], [3.79, 7.24, 35.04], [3.36, 8.92, 34.17], [2.96, 6.36, 33.63], [1.22, 6.67, 32.79], [-1.45, 2.11, 31.96], [-0.8, 4.75, 48.89], [0.6, 4.05, 47.93], [0.32, 5.86, 47.14], [-0.27, 3.18, 46.58], [-1.95, 3.59, 45.76], [1.64, 5.09, 44.9], [-0.98, 4.57, 44.46], [0.66, 4.12, 43.6], [0.21, 5.76, 42.74], [-0.31, 3.15, 42.3], [-1.95, 3.59, 41.44], [1.63, 5.09, 40.58], [-0.98, 4.56, 40.14], [0.66, 4.12, 39.28], [0.21, 5.76, 38.42], [-0.31, 3.15, 37.98], [-1.95, 3.59, 37.12], [1.64, 5.09, 36.26], [-1.0, 4.58, 35.79], [0.66, 4.13, 35.02], [0.28, 5.79, 34.13], [-0.23, 3.25, 33.64], [-2.0, 3.54, 32.92], [1.84, 5.11, 32.0]], "relaxed_positions_A": [[3.84, 3.96, 7.11], [-0.7, 7.1, 7.12], [-0.21, 3.19, 8.08], [-2.92, 6.32, 8.08], [2.44, 2.52, 8.4], [0.7, 5.67, 8.41], [3.85, 5.58, 10.39], [-0.7, 8.72, 10.39], [-6.21, 6.25, 10.91], [3.08, 3.11, 10.91], [-3.83, 6.97, 11.7], [0.69, 3.83, 11.7], [3.82, 3.82, 13.45], [-0.68, 6.96, 13.45], [0.0, 3.14, 14.13], [-3.14, 6.28, 14.13], [2.46, 2.46, 14.82], [0.68, 5.6, 14.82], [3.82, 5.6, 16.59], [-0.68, 8.74, 16.59], [0.0, 0.0, 17.27], [3.14, 3.14, 17.27], [-3.82, 6.96, 17.96], [0.68, 3.82, 17.96], [3.82, 3.82, 19.73], [-0.68, 6.96, 19.73], [0.0, 3.14, 20.41], [-3.14, 6.28, 20.41], [2.46, 2.46, 21.1], [0.68, 5.6, 21.1], [3.82, 5.6, 22.87], [-0.68, 8.74, 22.87], [0.0, 0.0, 23.55], [3.14, 3.14, 23.55], [-3.82, 6.96, 24.24], [0.68, 3.82, 24.24], [3.81, 3.84, 26.03], [-0.65, 6.96, 26.0], [0.01, 3.11, 26.66], [-3.13, 6.27, 26.63], [-3.84, 8.69, 27.33], [0.72, 5.59, 27.37], [3.77, 5.74, 29.44], [-0.91, 8.77, 29.04], [6.23, 6.27, 29.92], [3.08, 3.3, 29.89], [-3.64, 6.87, 30.45], [0.7, 3.77, 30.51], [-2.44, 3.96, 7.11], [-0.7, 0.82, 7.12], [-0.21, 9.47, 8.08], [3.36, 6.32, 8.08], [2.44, 8.8, 8.4], [-5.58, 5.67, 8.41], [-2.43, 5.58, 10.39], [-0.7, 2.44, 10.39], [0.07, 6.25, 10.91], [3.08, 9.39, 10.91], [2.45, 6.97, 11.7], [0.69, 10.11, 11.7], [-2.46, 3.82, 13.45], [5.6, 6.96, 13.45], [0.0, 9.42, 14.13], [3.14, 6.28, 14.13], [2.46, 8.74, 14.82], [0.68, 11.88, 14.82], [-2.46, 5.6, 16.59], [-0.68, 2.46, 16.59], [0.0, 6.28, 17.27], [-3.14, 3.14, 17.27], [2.46, 6.96, 17.96], [0.68, 10.1, 17.96], [-2.46, 3.82, 19.73], [5.6, 6.96, 19.73], [0.0, 9.42, 20.41], [3.14, 6.28, 20.41], [2.46, 8.74, 21.1], [0.68, 11.88, 21.1], [-2.46, 5.6, 22.87], [-0.68, 2.46, 22.87], [0.0, 6.28, 23.55], [-3.14, 3.14, 23.55], [2.46, 6.96, 24.24], [0.68, 10.1, 24.24], [-2.46, 3.83, 25.97], [5.58, 6.9, 26.04], [0.01, 9.43, 26.67], [3.14, 6.28, 26.78], [2.46, 8.78, 27.37], [0.68, 11.84, 27.43], [-2.3, 5.52, 29.1], [-0.57, 2.39, 29.04], [-0.04, 6.4, 29.81], [-2.84, 3.21, 29.8], [2.28, 7.42, 30.41], [0.39, 9.84, 30.66], [4.44, 5.8, 48.88], [-0.44, 11.39, 47.92], [5.56, 6.92, 47.13], [-1.31, 10.52, 46.58], [3.29, 4.65, 45.75], [-5.68, 6.15, 44.9], [4.26, 5.63, 44.45], [-0.38, 11.45, 43.59], [5.45, 6.82, 42.73], [-1.35, 10.48, 42.29], [3.29, 4.65, 41.43], [-5.68, 6.14, 40.58], [4.26, 5.62, 40.13], [-0.38, 11.45, 39.27], [5.45, 6.82, 38.42], [-1.35, 10.48, 37.97], [3.29, 4.65, 37.12], [-5.68, 6.14, 36.25], [4.26, 5.6, 35.83], [-0.35, 11.47, 34.93], [5.47, 6.89, 34.22], [-1.27, 10.59, 33.57], [3.28, 4.58, 32.96], [-5.89, 6.33, 31.91], [1.3, 2.67, 48.88], [-3.58, 8.25, 47.92], [2.42, 3.78, 47.13], [-4.45, 7.38, 46.58], [0.15, 1.51, 45.75], [-2.54, 9.29, 44.9], [1.12, 2.49, 44.45], [-3.52, 8.31, 43.59], [2.31, 3.68, 42.73], [-4.49, 7.34, 42.29], [0.15, 1.51, 41.43], [-2.54, 9.28, 40.58], [1.12, 2.48, 40.13], [-3.52, 8.31, 39.27], [2.31, 3.68, 38.42], [-4.49, 7.34, 37.97], [0.15, 1.51, 37.12], [-2.53, 9.27, 36.26], [1.11, 2.46, 35.81], [-3.51, 8.29, 34.94], [2.35, 3.68, 34.21], [-4.45, 7.44, 33.53], [0.01, 1.51, 32.88], [-2.51, 9.44, 31.88], [0.26, 9.99, 48.88], [1.66, 9.3, 47.92], [1.37, 11.11, 47.13], [0.78, 8.43, 46.58], [-0.9, 8.84, 45.75], [-3.59, 4.06, 44.9], [0.07, 9.81, 44.45], [1.72, 9.36, 43.59], [1.27, 11.01, 42.73], [0.74, 8.39, 42.29], [-0.9, 8.84, 41.43], [-3.59, 4.05, 40.58], [0.07, 9.81, 40.13], [1.72, 9.36, 39.27], [1.27, 11.01, 38.42], [0.74, 8.39, 37.97], [-0.9, 8.84, 37.12], [-3.6, 4.06, 36.26], [0.07, 9.82, 35.76], [1.7, 9.37, 34.93], [1.31, 11.05, 34.01], [0.83, 8.42, 33.54], [-0.89, 8.77, 32.61], [-3.37, 4.07, 31.83], [-2.88, 6.85, 48.88], [-1.48, 6.16, 47.92], [-1.77, 7.97, 47.13], [-2.36, 5.29, 46.58], [-4.04, 5.7, 45.75], [-0.45, 7.19, 44.9], [-3.07, 6.67, 44.45], [-1.42, 6.22, 43.59], [-1.87, 7.87, 42.73], [-2.4, 5.25, 42.29], [-4.04, 5.7, 41.43], [-0.45, 7.19, 40.58], [-3.07, 6.67, 40.13], [-1.42, 6.22, 39.27], [-1.87, 7.87, 38.42], [-2.4, 5.25, 37.97], [-4.04, 5.7, 37.12], [-0.45, 7.21, 36.25], [-3.06, 6.67, 35.76], [-1.39, 6.25, 34.91], [-1.84, 7.91, 34.03], [-2.3, 5.32, 33.55], [-4.05, 5.71, 32.64], [-0.37, 7.07, 31.87], [2.35, 7.9, 48.88], [3.75, 7.21, 47.92], [3.46, 9.01, 47.13], [2.87, 6.33, 46.58], [1.19, 6.74, 45.75], [-1.5, 1.96, 44.9], [2.17, 7.72, 44.45], [3.81, 7.27, 43.59], [3.36, 8.91, 42.73], [2.84, 6.3, 42.29], [1.19, 6.74, 41.43], [-1.5, 1.96, 40.58], [2.17, 7.71, 40.13], [3.81, 7.27, 39.27], [3.36, 8.91, 38.42], [2.84, 6.3, 37.97], [1.19, 6.74, 37.12], [-1.51, 1.96, 36.29], [2.14, 7.71, 35.81], [3.79, 7.26, 35.03], [3.37, 8.94, 34.2], [2.96, 6.37, 33.64], [1.22, 6.68, 32.8], [-1.48, 2.09, 31.99], [-0.79, 4.76, 48.88], [0.61, 4.07, 47.92], [0.32, 5.87, 47.13], [-0.26, 3.19, 46.58], [-1.95, 3.6, 45.75], [1.64, 5.1, 44.9], [-0.97, 4.58, 44.45], [0.67, 4.13, 43.59], [0.22, 5.77, 42.73], [-0.3, 3.16, 42.29], [-1.95, 3.6, 41.43], [1.64, 5.1, 40.58], [-0.97, 4.57, 40.13], [0.67, 4.13, 39.27], [0.22, 5.77, 38.42], [-0.3, 3.16, 37.97], [-1.95, 3.6, 37.12], [1.64, 5.1, 36.28], [-0.99, 4.59, 35.81], [0.67, 4.14, 35.01], [0.29, 5.81, 34.15], [-0.24, 3.26, 33.66], [-2.02, 3.55, 32.92], [1.82, 5.1, 32.04]], "largest_force_eV_per_A": 0.225}, "run_times": ["structure search with the learned potential PET-MAD and D3 (240 atoms): 951 s on 16 vCPUs (AMD EPYC).", "r²SCAN+rVV10 potentials and edges of a bulk crystal in our DFT code, 2 runs (6 to 12 atoms): 4 s each on 16 vCPUs (AMD EPYC).", "HSE06 band edges of a bulk crystal in our DFT code, 2 runs (6 to 12 atoms): 5 to 35 s each on 16 vCPUs (AMD EPYC, Intel Xeon).", "r²SCAN+rVV10 relaxation of a slab in our DFT code, 3 runs (96 to 240 atoms): 42 to 1,225 s each on 16 vCPUs (AMD EPYC).", "r²SCAN+rVV10 single point of a slab in our DFT code (240 atoms): 752 s on 60 vCPUs (AMD EPYC).", "r²SCAN+rVV10 single point of a slab in our DFT code, 2 runs (96 to 144 atoms): 120 to 164 s each on 16 vCPUs (AMD EPYC, Intel Xeon)."]}